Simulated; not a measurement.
{"series": "Wet etching by HF with H₃O⁺, with 3 further water molecules: Si–NHSiH₃, with NH₂ or SiH₃ on the centre", "what_changes": "the number of SiH₃ groups on the centre", "about": "These values are gathered from the members' own records, and the series may have further members that aren't given here. A pair of members is compared in the methods that have both. The methods disagree on it if two put it in opposite orders, each by more than any stated margin, and it's otherwise too close to tell if one is within that margin. Signs are counted likewise. A percentage is null where the mean size is within the margin. Agreement between methods doesn't show that they're right.", "quantities": [{"quantity": "the free-energy barrier at 25 °C, in kJ/mol, as the largest rise from the separate reactants, their complex or an intermediate", "methods_and_checks": ["Each cluster is a free molecule, whose name gives the bond that breaks after a dash, or as atoms 1 and 2 of its SMILES, and one step's rate isn't a film's etch rate. The functionals' values are def2-TZVPD single points by PySCF 2.15.1, in SMD water unless another continuum is named, on B3LYP-D4's structures, which a learned potential proposed, and with B3LYP-D4's vibrations. Any CCSD(T) is Psi4 1.11's DLPNO, with MP2's correction to the basis limit and ωB97M-V's solvation. The separate reactants are the cluster alone, and the etchant with its waters, each at 1 mol/L but for water, which is pure. Every method's barrier is along the path whose top is the lowest found by ωB97M-V, though it may start from a minimum beside that path, and every method's highest free energy is on that same path, which needn't be the lowest by the other methods. These calculations missed their check against measurements. ωB97M-V's barriers are 13 kJ/mol (17%) off on average for molecules in water, and order 49 of 53 clearly different pairs rightly, but its differences are about as far off as the measured ones are large. Against films' etch rates it's 27 kJ/mol (30%) off for Si, Ge and their compounds, and 44 (54%) too low for metals' oxides. It orders only 24 of 35 clear pairs of films rightly, and wrongly makes nitride faster than silica in dilute HF, and Ge slower than Si in H₂O₂.", "The etchant's parts start together, and the cost of bringing them together from a dilute bath is left out."]}, {"quantity": "the path's highest free energy above the separate reactants at 25 °C, in kJ/mol", "methods_and_checks": ["Each cluster is a free molecule, whose name gives the bond that breaks after a dash, or as atoms 1 and 2 of its SMILES, and one step's rate isn't a film's etch rate. The functionals' values are def2-TZVPD single points by PySCF 2.15.1, in SMD water unless another continuum is named, on B3LYP-D4's structures, which a learned potential proposed, and with B3LYP-D4's vibrations. Any CCSD(T) is Psi4 1.11's DLPNO, with MP2's correction to the basis limit and ωB97M-V's solvation. The separate reactants are the cluster alone, and the etchant with its waters, each at 1 mol/L but for water, which is pure. Every method's barrier is along the path whose top is the lowest found by ωB97M-V, though it may start from a minimum beside that path, and every method's highest free energy is on that same path, which needn't be the lowest by the other methods. These calculations missed their check against measurements. ωB97M-V's barriers are 13 kJ/mol (17%) off on average for molecules in water, and order 49 of 53 clearly different pairs rightly, but its differences are about as far off as the measured ones are large. Against films' etch rates it's 27 kJ/mol (30%) off for Si, Ge and their compounds, and 44 (54%) too low for metals' oxides. It orders only 24 of 35 clear pairs of films rightly, and wrongly makes nitride faster than silica in dilute HF, and Ge slower than Si in H₂O₂.", "The etchant's parts start together, and the cost of bringing them together from a dilute bath is left out."], "members": [{"member": "Si(NH₂)₃–NHSiH₃", "ωB97M-V": -27.4, "PBE0-D3(BJ)": -22.6, "r²SCAN-D4": -25.5, "LC-ωPBE-D3(BJ)": -26.1, "CCSD(T)": -23.8, "ωB97M-V in C-PCM": -28.6}, {"member": "Si(SiH₃)(NH₂)₂–NHSiH₃", "ωB97M-V": -19.9, "PBE0-D3(BJ)": -14.4, "r²SCAN-D4": -13.0, "LC-ωPBE-D3(BJ)": -22.1, "ωB97M-V in C-PCM": -24.2}, {"member": "Si(SiH₃)₂(NH₂)–NHSiH₃", "ωB97M-V": -15.7, "PBE0-D3(BJ)": -6.9, "r²SCAN-D4": -9.8, "LC-ωPBE-D3(BJ)": -14.5, "ωB97M-V in C-PCM": -17.6}, {"member": "Si(SiH₃)₃–NHSiH₃", "ωB97M-V": 12.7, "PBE0-D3(BJ)": 24.5, "r²SCAN-D4": 25.5, "LC-ωPBE-D3(BJ)": 13.4, "ωB97M-V in C-PCM": 11.1}], "agreement": {"margin": 4.0, "all methods": {"on_each_member's_sign": {"agree": 4, "disagree": 0}, "on_each_pair's_order": {"agree": 4, "disagree": 0, "too_close_to_tell": 2}}, "PBE0-D3(BJ) against ωB97M-V": {"on_each_member's_sign": {"agree": 4, "disagree": 0}, "on_each_pair's_order": {"agree": 6, "disagree": 0}, "mean_difference": 7.72, "mean_absolute_difference_as_percent_of_the_mean_size": 40.8, "mean_absolute_difference_in_changes_between_members_as_percent_of_their_mean_size": 19.5}, "r²SCAN-D4 against ωB97M-V": {"on_each_member's_sign": {"agree": 4, "disagree": 0}, "on_each_pair's_order": {"agree": 5, "disagree": 0, "too_close_to_tell": 1}, "mean_difference": 6.87, "mean_absolute_difference_as_percent_of_the_mean_size": 36.3, "mean_absolute_difference_in_changes_between_members_as_percent_of_their_mean_size": 27.1}, "LC-ωPBE-D3(BJ) against ωB97M-V": {"on_each_member's_sign": {"agree": 4, "disagree": 0}, "on_each_pair's_order": {"agree": 5, "disagree": 0, "too_close_to_tell": 1}, "mean_difference": 0.25, "mean_absolute_difference_as_percent_of_the_mean_size": 7.1, "mean_absolute_difference_in_changes_between_members_as_percent_of_their_mean_size": 8.8}, "ωB97M-V in C-PCM against ωB97M-V": {"on_each_member's_sign": {"agree": 4, "disagree": 0}, "on_each_pair's_order": {"agree": 6, "disagree": 0}, "mean_difference": -2.25, "mean_absolute_difference_as_percent_of_the_mean_size": 11.9, "mean_absolute_difference_in_changes_between_members_as_percent_of_their_mean_size": 7.7}}}]}